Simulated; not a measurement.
{"material": "C2/c ZnSiO₃(100) on Fd-3m C(111)", "family": "junctions of semiconductors and insulators", "design": {"substrate": "C", "film": "ZnSiO3", "fit": 1}, "method": "One abrupt interface between two stoichiometric slabs in vacuum, at 0 K, with the film strained to the substrate. Indices are on the axes of each space group's standard setting. Each crystal was relaxed beforehand in r²SCAN+rVV10 in VASP. The learned potential PET-MAD ranked its faces and endings, and with D3 chose the arrangement, and but for magnetic metals and some other magnets set the film's thinning and inner displacements and each slab's far face, which DFT holds as they are. r²SCAN+rVV10 in our DFT code (PAW, 480 eV, dipole correction) relaxed up to 6 Å on each side of the interface, and the same atoms of each slab alone, for up to three pairs of endings. The values are those of the pair with the highest work of separation less the cost of its two cuts, which is the potential's less what the bare slabs gain in DFT. That pair's bare substrate is then looked up in a table, made once beforehand, of the slabs that this library's calculations relaxed for the same cut of that face. The lowest in the same cell and on the same k-mesh is taken, unless one on another mesh, or in a smaller cell that tiles this one, is clearly lower. Any with more paired anions is passed over. The table's slab is run as it stands, in this cell and on this k-mesh, and here it's 2.30 J/m² lower than the search's own. So the work of separation, the substrate's bare levels and the dipole are that slab's. The bare film is the search's own, and may not be its lowest. The film is then joined to that slab again, as it is wherever under 0.5 J/m² of work is left, or under 1.1 where only the bare slab has rebuilt diamond's (111) face. On that build the new cell ends 0.88 J/m² below the first, so it's reported, and its positions from the learned potential are that placing's. The single points of both bare slabs are then that build's too, as are the bulk runs that line the slabs up. HSE06's edges are from an earlier build, and keep the places that they have there against the middle of r²SCAN+rVV10's gap. Band edges are those of the unstrained bulk crystals in HSE06, plus any spin–orbit shift, lined up by the atoms' potentials in each slab's middle, and followed to the interface along any field there. The spin–orbit shifts of ZnSiO₃ are from r²SCAN in VASP.", "check_against_measurements": {"summary": "The valence offsets were compared with published measurements on 103 pairs, whatever face was measured, and the conduction offsets on 40, many of them derived from measured gaps. They were 0.91 and 0.93 eV off (root mean square). Half of the valence offsets were within 0.38 eV, but 19 missed by over 1 eV, and the worst by 3.9 eV. Sorted afterwards, those with a face that is said to be made neutral by a partly filled plane, or with a warning of a field, did no better than predicting no change, and those with a gap of over 6 eV were about 1.2 eV off. The work and the dipole are unchecked. About a fifth of the library was added after this comparison: most of its magnets, ordered alloys and semimetals, every crystal of over 24 atoms, and those with Pr, Nd or a noble gas.", "properties": {"valence offset": {"bar": "missed, with a mean error in a change of 0.92 eV, against a bar of 0.35 and 1.76 for predicting no change", "least_change_taken_as_resolved": "0.95 eV"}, "conduction offset": {"bar": "missed, with a mean error in a change of 0.70 eV, against a bar of 0.35 and 1.42 for predicting no change", "least_change_taken_as_resolved": "0.95 eV"}}}, "known_limit": "Our DFT code often warns that a k-mesh, which is shifted off Γ, lacks the crystal's symmetry. For 107 bulk crystals with that warning, the HSE06 gaps were within 0.1 eV of VASP's. Its effect on the slabs is untested.", "warnings": ["Nothing tests how far the two crystals would react in time, or whether this interface could be grown. Other faces, endings or oxygen contents can give very different values."], "caution": "Some of these results are doubtful; see the notes after them.", "substrate": {"formula": "C", "space_group": "Fd-3m", "lattice_lengths_A": [3.559, 3.559, 3.559], "face": "(111)", "cells_in_the_ending": 1, "outer_planes_before_relaxing": "C, C at 0.5 Å, C at 2.1 Å, C at 2.6 Å", "hse06_gap_eV": 5.3, "r2scan_rvv10_gap_without_spin_orbit_coupling_eV": 4.33, "spin_orbit_coupling_included": false, "bare_ionisation_energy_eV": null, "bare_electron_affinity_eV": null}, "film": {"formula": "ZnSiO3", "space_group": "C2/c", "lattice_lengths_A": [9.714, 9.108, 5.284], "face": "(100)", "cells_in_the_ending": 1, "outer_planes_before_relaxing": "Zn₂, O₆ at 1.2 Å, Si₂ at 1.8 Å, Si₂ at 2.8 Å (the cut goes through a plane of Zn₄, and leaves it partly filled, with Zn₂)", "on_the_relaxed_bare_face": "each element's outermost atom lies at a depth of 0.0 Å for Zn, 0.3 Å for O and 1.1 Å for Si", "note": "The lattice lengths are the unstrained crystal's, and the bare levels the strained film's.", "hse06_gap_eV": 5.55, "r2scan_rvv10_gap_without_spin_orbit_coupling_eV": 4.17, "spin_orbit_coupling_included": true, "bare_ionisation_energy_eV": null, "bare_electron_affinity_eV": null}, "fit": "1 cell of ZnSiO₃(100) on 8 of C(111), with [001] along [10-1], in 43.9 Å² and 200 atoms; the film is strained by −4.3% and −4.8% in the plane and +3.9% along its normal", "values": {"valence_offset_eV": null, "conduction_offset_eV": null, "work_of_separation_J_per_m2": null, "shortest_distance_across_A": 2.28, "interface_dipole_eV": null, "alignment": null}, "standard_errors": {}, "definitions": {"valence_offset_eV": "The film's valence edge less the substrate's.", "conduction_offset_eV": "The film's conduction edge less the substrate's.", "work_of_separation_J_per_m2": "The energy to part the interface into two relaxed slabs, with the film still strained.", "shortest_distance_across_A": "The shortest distance between an atom of the substrate and one of the film.", "interface_dipole_eV": "How far joining raises the film's levels against the substrate's, from where a common vacuum level puts them."}, "search": ["C ends, before relaxing and in one cell of its face, in C, C at 0.5 Å, C at 2.1 Å, C at 2.6 Å", "ZnSiO₃ ends, before relaxing and in one cell of its face, in Zn₂, O₆ at 1.2 Å, Si₂ at 1.8 Å, Si₂ at 2.8 Å (the cut goes through a plane of Zn₄, and leaves it partly filled, with Zn₂)", "the far face of C, away from the interface, is capped with hydrogen, which the count of atoms includes"], "other_endings": [], "bonding": "shortest distance across 2.28 Å (Zn–C, the film's atom first); contacts within 1.17 times their covalent radii and 0.7 Å of both atoms' shortest: Zn–C 2.3 per nm² at 2.28 Å", "structure": {"cell_A": [[5.033, 0.0, 0.0], [0.0, 8.717, 0.0], [0.0, 0.0, 48.0]], "symbols": "C C C C C C C C C C C C C C H C C C C C C C C C C C C C C H C C C C C C C C C C C C C C H C C C C C C C C C C C C C C H C C C C C C C C C C C C C C H C C C C C C C C C C C C C C H C C C C C C C C C C C C C C H C C C C C C C C C C C C C C H Zn Zn O O O O O O Si Si Si Si O O O O O O Zn Zn Zn Zn O O O O O O Si Si Si Si O O O O O O Zn Zn Zn Zn O O O O O O Si Si Si Si O O O O O O Zn Zn Zn Zn O O O O O O Si Si Si Si O O O O O O Zn Zn", "substrate_atoms": 120, "positions_from_the_learned_potential_A": [[1.26, 0.73, 8.22], [0.0, 1.45, 8.71], [0.0, 1.45, 10.25], [0.0, 8.72, 10.76], [0.0, 0.0, 12.3], [1.26, 0.73, 12.81], [1.26, 0.73, 14.35], [0.0, 1.45, 14.87], [0.0, 1.45, 16.41], [0.0, 0.0, 16.92], [5.03, 0.0, 18.4], [1.2, 0.76, 18.97], [1.88, 0.37, 21.22], [0.69, 1.05, 20.51], [1.26, 0.73, 7.12], [3.78, 0.73, 8.22], [2.52, 1.45, 8.71], [2.52, 1.45, 10.25], [2.52, 8.72, 10.76], [2.52, 0.0, 12.3], [3.77, 0.73, 12.81], [3.77, 0.73, 14.35], [2.52, 1.45, 14.87], [2.52, 1.45, 16.41], [2.52, 0.0, 16.92], [2.52, 8.72, 18.56], [3.82, 0.7, 19.0], [4.3, 0.42, 20.52], [3.11, 1.11, 21.22], [3.78, 0.73, 7.12], [2.52, 2.91, 8.22], [1.26, 3.63, 8.71], [1.26, 3.63, 10.25], [1.26, 2.18, 10.76], [1.26, 2.18, 12.3], [2.52, 2.91, 12.81], [2.52, 2.91, 14.35], [1.26, 3.63, 14.87], [1.26, 3.63, 16.41], [1.26, 2.18, 16.92], [1.26, 2.18, 18.4], [2.46, 2.94, 18.98], [3.14, 2.55, 21.22], [1.95, 3.23, 20.51], [2.52, 2.91, 7.12], [1.26, 5.08, 8.22], [0.0, 5.81, 8.71], [0.0, 5.81, 10.25], [0.0, 4.36, 10.76], [0.0, 4.36, 12.3], [1.26, 5.09, 12.81], [1.26, 5.09, 14.35], [0.0, 5.81, 14.87], [0.0, 5.81, 16.41], [0.0, 4.36, 16.92], [0.0, 4.36, 18.56], [1.31, 5.06, 19.0], [1.78, 4.78, 20.53], [0.59, 5.47, 21.22], [1.26, 5.08, 7.12], [0.0, 2.91, 8.22], [3.78, 3.63, 8.71], [3.77, 3.63, 10.25], [3.78, 2.18, 10.76], [3.77, 2.18, 12.3], [0.0, 2.91, 12.81], [0.0, 2.91, 14.35], [3.77, 3.63, 14.87], [3.77, 3.63, 16.41], [3.77, 2.18, 16.92], [3.78, 2.18, 18.56], [0.05, 2.88, 19.0], [0.53, 2.6, 20.53], [4.37, 3.29, 21.22], [0.0, 2.91, 7.12], [3.78, 5.08, 8.22], [2.52, 5.81, 8.71], [2.52, 5.81, 10.25], [2.52, 4.36, 10.76], [2.52, 4.36, 12.3], [3.77, 5.09, 12.81], [3.77, 5.09, 14.35], [2.52, 5.81, 14.87], [2.52, 5.81, 16.41], [2.52, 4.36, 16.92], [2.52, 4.36, 18.4], [3.71, 5.12, 18.98], [4.4, 4.72, 21.22], [3.21, 5.41, 20.51], [3.78, 5.08, 7.12], [2.52, 7.26, 8.22], [1.26, 7.99, 8.71], [1.26, 7.99, 10.25], [1.26, 6.54, 10.76], [1.26, 6.54, 12.3], [2.52, 7.26, 12.81], [2.52, 7.26, 14.35], [1.26, 7.99, 14.87], [1.26, 7.99, 16.41], [1.26, 6.54, 16.92], [1.26, 6.54, 18.56], [2.57, 7.23, 19.0], [3.04, 6.96, 20.53], [1.85, 7.65, 21.22], [2.52, 7.26, 7.12], [0.0, 7.26, 8.22], [3.78, 7.99, 8.71], [3.77, 7.99, 10.25], [3.78, 6.54, 10.76], [3.77, 6.54, 12.3], [0.0, 7.26, 12.81], [0.0, 7.26, 14.35], [3.77, 7.99, 14.87], [3.77, 7.99, 16.41], [3.77, 6.54, 16.92], [3.77, 6.54, 18.4], [4.97, 7.3, 18.97], [0.62, 6.9, 21.22], [4.46, 7.59, 20.51], [0.0, 7.26, 7.12], [0.08, 8.61, 40.88], [0.06, 5.4, 40.66], [0.98, 1.42, 40.54], [3.27, 5.39, 40.59], [3.35, 8.5, 40.3], [0.92, 7.0, 40.25], [3.8, 2.89, 40.19], [1.22, 3.9, 40.22], [0.29, 2.58, 39.73], [2.81, 4.11, 39.76], [3.35, 8.53, 38.72], [0.89, 7.03, 38.62], [4.94, 8.29, 38.18], [2.43, 7.26, 38.12], [0.33, 2.61, 38.1], [2.82, 4.18, 38.12], [2.77, 1.1, 37.96], [0.25, 5.69, 38.03], [1.19, 4.21, 36.89], [3.71, 2.55, 36.91], [1.17, 1.14, 36.92], [3.66, 5.64, 36.96], [2.16, 5.62, 35.73], [4.68, 1.19, 35.73], [4.57, 4.18, 35.74], [2.05, 2.62, 35.74], [0.3, 7.39, 35.53], [2.82, 8.13, 35.53], [1.78, 6.98, 35.0], [4.3, 8.54, 35.0], [4.63, 4.18, 34.12], [2.11, 2.62, 34.12], [1.07, 3.77, 33.58], [3.59, 3.04, 33.58], [1.84, 6.98, 33.38], [4.36, 8.54, 33.38], [4.25, 5.55, 33.38], [1.73, 1.26, 33.38], [2.78, 8.64, 32.2], [0.26, 6.88, 32.2], [2.78, 5.56, 32.2], [0.26, 1.24, 32.2], [3.82, 1.26, 31.02], [1.3, 5.55, 31.02], [1.2, 8.54, 31.03], [3.71, 6.98, 31.03], [1.96, 3.03, 30.83], [4.48, 3.77, 30.82], [3.44, 2.63, 30.29], [0.92, 4.18, 30.29], [1.25, 8.54, 29.41], [3.77, 6.98, 29.41], [2.73, 8.13, 28.87], [0.22, 7.39, 28.87], [3.45, 2.6, 28.66], [0.93, 4.18, 28.67], [0.82, 1.18, 28.68], [3.32, 5.62, 28.71], [4.29, 4.25, 27.52], [1.78, 2.59, 27.54], [4.34, 1.14, 27.46], [1.8, 5.68, 27.51], [0.19, 5.71, 26.46], [2.72, 1.11, 26.37], [2.63, 4.21, 26.32], [0.15, 2.62, 26.3], [3.06, 7.23, 26.23], [0.54, 8.26, 26.27], [4.65, 6.98, 25.69], [2.08, 8.48, 25.78], [2.67, 4.23, 24.69], [0.16, 2.69, 24.67], [4.2, 3.91, 24.22], [1.75, 2.91, 24.2], [4.65, 7.01, 24.11], [2.07, 8.52, 24.15], [1.99, 5.38, 23.86], [4.74, 1.41, 23.83], [2.9, 6.9, 23.52], [2.92, 1.42, 23.78]], "relaxed_positions_A": [[1.26, 0.73, 8.22], [0.0, 1.45, 8.71], [0.0, 1.45, 10.25], [0.0, 8.72, 10.76], [0.0, 0.0, 12.3], [1.26, 0.73, 12.81], [1.26, 0.73, 14.35], [0.0, 1.45, 14.87], [0.0, 1.45, 16.41], [0.0, 0.0, 16.92], [5.03, 0.0, 18.4], [1.2, 0.76, 18.98], [1.87, 0.37, 21.2], [0.68, 1.06, 20.52], [1.26, 0.73, 7.12], [3.78, 0.73, 8.22], [2.52, 1.45, 8.71], [2.52, 1.45, 10.25], [2.52, 8.72, 10.76], [2.52, 0.0, 12.3], [3.77, 0.73, 12.81], [3.77, 0.73, 14.35], [2.52, 1.45, 14.87], [2.52, 1.45, 16.41], [2.52, 0.0, 16.92], [2.52, 8.72, 18.56], [3.82, 0.7, 19.0], [4.29, 0.42, 20.53], [3.1, 1.11, 21.23], [3.78, 0.73, 7.12], [2.52, 2.91, 8.22], [1.26, 3.63, 8.71], [1.26, 3.63, 10.25], [1.26, 2.18, 10.76], [1.26, 2.18, 12.3], [2.52, 2.91, 12.81], [2.52, 2.91, 14.35], [1.26, 3.63, 14.87], [1.26, 3.63, 16.41], [1.26, 2.18, 16.92], [1.26, 2.18, 18.4], [2.45, 2.94, 18.97], [3.13, 2.57, 21.2], [1.94, 3.24, 20.51], [2.52, 2.91, 7.12], [1.26, 5.08, 8.22], [0.0, 5.81, 8.71], [0.0, 5.81, 10.25], [0.0, 4.36, 10.76], [0.0, 4.36, 12.3], [1.26, 5.09, 12.81], [1.26, 5.09, 14.35], [0.0, 5.81, 14.87], [0.0, 5.81, 16.41], [0.0, 4.36, 16.92], [0.0, 4.36, 18.56], [1.31, 5.06, 19.0], [1.77, 4.78, 20.52], [0.58, 5.46, 21.21], [1.26, 5.08, 7.12], [0.0, 2.91, 8.22], [3.78, 3.63, 8.71], [3.77, 3.63, 10.25], [3.78, 2.18, 10.76], [3.77, 2.18, 12.3], [0.0, 2.91, 12.81], [0.0, 2.91, 14.35], [3.77, 3.63, 14.87], [3.77, 3.63, 16.41], [3.77, 2.18, 16.92], [3.78, 2.18, 18.56], [0.05, 2.88, 19.0], [0.52, 2.61, 20.53], [4.36, 3.3, 21.21], [0.0, 2.91, 7.12], [3.78, 5.08, 8.22], [2.52, 5.81, 8.71], [2.52, 5.81, 10.25], [2.52, 4.36, 10.76], [2.52, 4.36, 12.3], [3.77, 5.09, 12.81], [3.77, 5.09, 14.35], [2.52, 5.81, 14.87], [2.52, 5.81, 16.41], [2.52, 4.36, 16.92], [2.51, 4.36, 18.4], [3.71, 5.12, 18.97], [4.39, 4.73, 21.2], [3.2, 5.41, 20.51], [3.78, 5.08, 7.12], [2.52, 7.26, 8.22], [1.26, 7.99, 8.71], [1.26, 7.99, 10.25], [1.26, 6.54, 10.76], [1.26, 6.54, 12.3], [2.52, 7.26, 12.81], [2.52, 7.26, 14.35], [1.26, 7.99, 14.87], [1.26, 7.99, 16.41], [1.26, 6.54, 16.92], [1.26, 6.54, 18.56], [2.57, 7.24, 19.0], [3.03, 6.96, 20.51], [1.84, 7.64, 21.26], [2.52, 7.26, 7.12], [0.0, 7.26, 8.22], [3.78, 7.99, 8.71], [3.77, 7.99, 10.25], [3.78, 6.54, 10.76], [3.77, 6.54, 12.3], [0.0, 7.26, 12.81], [0.0, 7.26, 14.35], [3.77, 7.99, 14.87], [3.77, 7.99, 16.41], [3.77, 6.54, 16.92], [3.77, 6.54, 18.4], [4.97, 7.3, 18.98], [0.61, 6.9, 21.21], [4.45, 7.59, 20.52], [0.0, 7.26, 7.12], [0.1, 8.64, 40.85], [0.08, 5.43, 40.63], [1.0, 1.45, 40.51], [3.3, 5.42, 40.56], [3.38, 8.53, 40.28], [0.94, 7.03, 40.23], [3.83, 2.92, 40.17], [1.25, 3.93, 40.2], [0.32, 2.61, 39.7], [2.84, 4.14, 39.73], [3.37, 8.56, 38.7], [0.92, 7.06, 38.59], [4.96, 8.32, 38.15], [2.46, 7.29, 38.1], [0.36, 2.64, 38.07], [2.84, 4.21, 38.1], [2.8, 1.13, 37.94], [0.28, 5.72, 38.0], [1.22, 4.24, 36.86], [3.73, 2.58, 36.89], [1.19, 1.17, 36.9], [3.69, 5.67, 36.93], [2.19, 5.65, 35.71], [4.7, 1.22, 35.71], [4.6, 4.21, 35.72], [2.08, 2.65, 35.71], [0.33, 7.42, 35.51], [2.84, 8.16, 35.51], [1.81, 7.01, 34.98], [4.32, 8.57, 34.98], [4.65, 4.21, 34.09], [2.14, 2.65, 34.09], [1.1, 3.8, 33.56], [3.62, 3.07, 33.56], [1.87, 7.01, 33.35], [4.38, 8.57, 33.35], [4.28, 5.58, 33.36], [1.76, 1.29, 33.36], [2.8, 8.67, 32.18], [0.29, 6.91, 32.18], [2.8, 5.59, 32.18], [0.29, 1.27, 32.18], [3.85, 1.29, 31.0], [1.33, 5.58, 31.0], [1.22, 8.57, 31.01], [3.74, 7.01, 31.0], [1.99, 3.06, 30.8], [4.5, 3.8, 30.8], [3.47, 2.66, 30.27], [0.95, 4.21, 30.27], [1.28, 8.57, 29.39], [3.8, 7.01, 29.38], [2.76, 8.16, 28.85], [0.24, 7.42, 28.85], [3.48, 2.65, 28.64], [0.95, 4.22, 28.64], [0.84, 1.22, 28.68], [3.34, 5.65, 28.67], [4.32, 4.29, 27.48], [1.8, 2.62, 27.53], [4.36, 1.16, 27.47], [1.83, 5.72, 27.46], [0.22, 5.74, 26.4], [2.73, 1.15, 26.43], [2.66, 4.26, 26.26], [0.18, 2.63, 26.3], [3.07, 7.26, 26.2], [0.55, 8.29, 26.23], [4.65, 7.01, 25.63], [2.1, 8.55, 25.79], [2.72, 4.21, 24.63], [0.2, 2.65, 24.67], [4.26, 3.87, 24.2], [1.79, 2.87, 24.19], [4.6, 7.0, 24.05], [2.1, 8.6, 24.17], [2.09, 5.3, 23.68], [4.77, 1.37, 23.85], [2.8, 6.97, 23.47], [2.95, 1.41, 23.48]], "largest_force_eV_per_A": 0.164}, "notes_on_the_results": {"warnings": ["Alone, the slab of C has states deep in its gap, as a face that isn't fully reconstructed does. Its bare levels, the dipole and the work may therefore be far from a real surface's, and so may the line-up where the crystals hardly bond.", "ZnSiO₃'s bare levels, and so the dipole, are those of its partly filled plane, and may be far from a real surface's. So may the line-up, where the crystals hardly bond.", "The joined cell has next to no gap in r²SCAN, so the offsets depend on how the states there are filled.", "Alone, the slab of ZnSiO₃ has rearranged, moving an atom of Zn by 1.2 Å, much as in the joined cell. Its bare levels are that slab's, and the work is measured against it.", "The comparison with measurements had each search's own bare slabs and joined cell, so it doesn't test a work that is found this way."], "why_null": "Values of bare_ionisation_energy_eV, bare_electron_affinity_eV, valence_offset_eV, conduction_offset_eV, work_of_separation_J_per_m2, interface_dipole_eV and alignment that aren't known to be sound are left out."}, "run_times": ["structure search with the learned potential PET-MAD and D3 (200 atoms): 840 s on 16 vCPUs (AMD EPYC).", "r²SCAN+rVV10 potentials and edges of a bulk crystal in our DFT code, 2 runs (2 to 20 atoms): 7 s each on 16 vCPUs (AMD EPYC).", "HSE06 band edges of a bulk crystal in our DFT code, 2 runs (2 to 20 atoms): 4 to 13 s each on 16 vCPUs (AMD EPYC).", "r²SCAN+rVV10 relaxation of a slab in our DFT code, 5 runs (80 to 200 atoms): 91 to 683 s each on 16 vCPUs (AMD EPYC, Intel Xeon).", "r²SCAN+rVV10 single point of a slab in our DFT code, 3 runs (80 to 200 atoms): 34 to 171 s each on 16 vCPUs (AMD EPYC, Intel Xeon).", "r²SCAN+rVV10 single point of the table's slab in our DFT code (120 atoms): 26 s on 16 vCPUs (AMD EPYC).", "r²SCAN+rVV10 single point of a slab in our DFT code, 2 runs (200 atoms): 268 to 325 s each on 16 vCPUs (Intel Xeon).", "r²SCAN+rVV10 single point of a slab in our DFT code, 2 runs (80 to 120 atoms): 74 to 153 s each on 8 vCPUs (AMD EPYC, Intel Xeon).", "potentials and band edges of a bulk crystal in our DFT code, in r²SCAN+rVV10, 2 runs (2 to 20 atoms): 4 to 7 s each on 16 vCPUs (Intel Xeon).", "search of a film's placings with the learned potential PET-MAD and D3 (200 atoms): 115 s on 16 vCPUs (Intel Xeon).", "r²SCAN+rVV10 relaxation of a slab in our DFT code (200 atoms): 1,319 s on 16 vCPUs (Intel Xeon).", "HSE06 band edges of C, at listed points and over the zone, in our DFT code (2 atoms): 6 s on 16 vCPUs (AMD EPYC).", "HSE06 band edges of ZnSiO₃, at listed points and over the zone, in our DFT code (20 atoms): 12 s on 16 vCPUs (AMD EPYC)."]}